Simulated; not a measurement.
{"series": "Selective deposition: Hf(NMe₂)₄ [tetrakis(dimethylamido)hafnium] on a layer of SiPh(OMe)₃ [trimethoxy(phenyl)silane] on each surface", "what_changes": "the surface", "about": "These values are gathered from the members' own records, and the series may have further members that aren't given here. A pair of members is compared in the methods that have both. The methods disagree on it if two put it in opposite orders, each by more than any stated margin, and it's otherwise too close to tell if one is within that margin. Signs are counted likewise. A percentage is null where the mean size is within the margin. Agreement between methods doesn't show that they're right.", "quantities": [{"quantity": "the whole precursor's adsorption energy on the full layer, in eV", "methods_and_checks": ["Plane-wave PAW DFT on slabs in the DFT code. Learned potentials proposed the structures, r²SCAN+rVV10 converged them, and any other method is a single point on those. Energies have no zero-point terms. Each member has the fastest of its searched reactions, by transition-state theory at 250 °C and 10 Pa, so the sort can change along the series. A product can fall back until its by-product leaves, or until a further step uses it up, which is assumed to take a second. An H atom that splits off an arriving molecule on a metal is assumed not to return. The layer is one packing in a small periodic cell, on an ideal slab, and a missing molecule repeats in every cell. A real layer has a range of gaps, and boundaries and dirt, and can spread aside to make room. A co-reactant can also change it, as by hydrolysing a silane's remaining ligands. So these numbers don't say whether a real film grows. No barrier in a layer has been checked against a measurement. Forty cases on layers were searched again, from another seed and with twice the effort. In r²SCAN+rVV10, 76 bound states moved by 0.06 eV on average (5% of the binding), and three were lower by 0.2 to 0.9 eV. 126 reactions' tops moved by 0.15 eV (13% of their mean distance from the gas's level): 12 were lower by 0.2 to 1.3 eV, and 14 higher by 0.2 to 1.0. So the fastest rate at 250 °C moved over a hundredfold on 17 of 75 faces. Both searches share their potentials and their rules for sites, and can miss the same path. These are calculated steps on ideal slabs, and no forecast of whether or where a film grows, even where the methods agree. A rule that we built on such steps called 22 of 50 published cases of selective deposition rightly (44%), where always saying “no selectivity” gets 25."], "members": [{"member": "amorphous HfO₂ with 6.7 OH per nm²", "r²SCAN+rVV10": -0.86, "rev-vdW-DF2": -0.71, "optB88-vdW": -1.1, "HSE06-D3(BJ)": -0.88, "ωB97M-V": -0.98}, {"member": "amorphous SiO₂ with 4.1 OH per nm²", "r²SCAN+rVV10": -0.87, "rev-vdW-DF2": -0.78, "optB88-vdW": -1.14, "HSE06-D3(BJ)": -0.9, "ωB97M-V": -0.94}, {"member": "bare W(110)", "r²SCAN+rVV10": -1.09, "rev-vdW-DF2": -0.94, "optB88-vdW": -1.3}], "agreement": {"margin": 0.1, "all methods": {"on_each_member's_sign": {"agree": 3, "disagree": 0}, "on_each_pair's_order": {"agree": 2, "disagree": 0, "too_close_to_tell": 1}}, "rev-vdW-DF2 against r²SCAN+rVV10": {"on_each_member's_sign": {"agree": 3, "disagree": 0}, "on_each_pair's_order": {"agree": 2, "disagree": 0, "too_close_to_tell": 1}, "mean_difference": 0.13, "mean_absolute_difference_as_percent_of_the_mean_size": 13.8, "mean_absolute_difference_in_changes_between_members_as_percent_of_their_mean_size": 26.1}, "optB88-vdW against r²SCAN+rVV10": {"on_each_member's_sign": {"agree": 3, "disagree": 0}, "on_each_pair's_order": {"agree": 2, "disagree": 0, "too_close_to_tell": 1}, "mean_difference": -0.24, "mean_absolute_difference_as_percent_of_the_mean_size": 25.5, "mean_absolute_difference_in_changes_between_members_as_percent_of_their_mean_size": 26.1}, "HSE06-D3(BJ) against r²SCAN+rVV10": {"on_each_member's_sign": {"agree": 2, "disagree": 0}, "on_each_pair's_order": {"agree": 0, "disagree": 0, "too_close_to_tell": 1}, "mean_difference": -0.025, "mean_absolute_difference_as_percent_of_the_mean_size": 2.9, "mean_absolute_difference_in_changes_between_members_as_percent_of_their_mean_size": null}, "ωB97M-V against r²SCAN+rVV10": {"on_each_member's_sign": {"agree": 2, "disagree": 0}, "on_each_pair's_order": {"agree": 0, "disagree": 0, "too_close_to_tell": 1}, "mean_difference": -0.095, "mean_absolute_difference_as_percent_of_the_mean_size": 11.0, "mean_absolute_difference_in_changes_between_members_as_percent_of_their_mean_size": null}}}, {"quantity": "the energy of the fastest reaction's top on the full layer, from the reactants, in eV", "methods_and_checks": ["Plane-wave PAW DFT on slabs in the DFT code. Learned potentials proposed the structures, r²SCAN+rVV10 converged them, and any other method is a single point on those. Energies have no zero-point terms. Each member has the fastest of its searched reactions, by transition-state theory at 250 °C and 10 Pa, so the sort can change along the series. A product can fall back until its by-product leaves, or until a further step uses it up, which is assumed to take a second. An H atom that splits off an arriving molecule on a metal is assumed not to return. The layer is one packing in a small periodic cell, on an ideal slab, and a missing molecule repeats in every cell. A real layer has a range of gaps, and boundaries and dirt, and can spread aside to make room. A co-reactant can also change it, as by hydrolysing a silane's remaining ligands. So these numbers don't say whether a real film grows. No barrier in a layer has been checked against a measurement. Forty cases on layers were searched again, from another seed and with twice the effort. In r²SCAN+rVV10, 76 bound states moved by 0.06 eV on average (5% of the binding), and three were lower by 0.2 to 0.9 eV. 126 reactions' tops moved by 0.15 eV (13% of their mean distance from the gas's level): 12 were lower by 0.2 to 1.3 eV, and 14 higher by 0.2 to 1.0. So the fastest rate at 250 °C moved over a hundredfold on 17 of 75 faces. Both searches share their potentials and their rules for sites, and can miss the same path. These are calculated steps on ideal slabs, and no forecast of whether or where a film grows, even where the methods agree. A rule that we built on such steps called 22 of 50 published cases of selective deposition rightly (44%), where always saying “no selectivity” gets 25."], "members": [{"member": "amorphous HfO₂ with 6.7 OH per nm²", "note": "Hf(NMe₂)₄ → HfC₈H₂₄N₄(H)*, with what it took from the face in brackets. Its product has a HfC₈H₂₅N₄ with no bond to the face or the layer. Whether that would stay wasn't calculated. Somewhere on its path other bonds changed too, or an inhibitor was pushed up.", "r²SCAN+rVV10": 0.77, "rev-vdW-DF2": 0.93, "optB88-vdW": 0.57, "HSE06-D3(BJ)": 0.91, "ωB97M-V": 0.76}, {"member": "amorphous SiO₂ with 4.1 OH per nm²", "note": "O–H* + Hf(NMe₂)₄ → O–Hf(NMe₂)₃* + HNMe₂.", "r²SCAN+rVV10": -0.32, "rev-vdW-DF2": 0.1, "optB88-vdW": -0.44, "HSE06-D3(BJ)": -0.03, "ωB97M-V": -0.47}, {"member": "bare W(110)", "note": "Hf(NMe₂)₄ → C₈H₂₃HfN₄* + H*, by C–H scission, where the product has changes beyond this equation (1 more C–H bond parted). Somewhere on its path other bonds changed too, or an inhibitor was pushed up.", "r²SCAN+rVV10": -0.29, "rev-vdW-DF2": -0.05, "optB88-vdW": -0.28}], "agreement": {"margin": 0.1, "all methods": {"on_each_member's_sign": {"agree": 1, "disagree": 0, "too_close_to_tell": 2}, "on_each_pair's_order": {"agree": 2, "disagree": 1}}, "rev-vdW-DF2 against r²SCAN+rVV10": {"on_each_member's_sign": {"agree": 1, "disagree": 0, "too_close_to_tell": 2}, "on_each_pair's_order": {"agree": 2, "disagree": 0, "too_close_to_tell": 1}, "mean_difference": 0.273, "mean_absolute_difference_as_percent_of_the_mean_size": 59.4, "mean_absolute_difference_in_changes_between_members_as_percent_of_their_mean_size": 23.9}, "optB88-vdW against r²SCAN+rVV10": {"on_each_member's_sign": {"agree": 3, "disagree": 0}, "on_each_pair's_order": {"agree": 2, "disagree": 0, "too_close_to_tell": 1}, "mean_difference": -0.103, "mean_absolute_difference_as_percent_of_the_mean_size": 23.9, "mean_absolute_difference_in_changes_between_members_as_percent_of_their_mean_size": 19.3}, "HSE06-D3(BJ) against r²SCAN+rVV10": {"on_each_member's_sign": {"agree": 1, "disagree": 0, "too_close_to_tell": 1}, "on_each_pair's_order": {"agree": 1, "disagree": 0}, "mean_difference": 0.215, "mean_absolute_difference_as_percent_of_the_mean_size": 39.4, "mean_absolute_difference_in_changes_between_members_as_percent_of_their_mean_size": 13.8}, "ωB97M-V against r²SCAN+rVV10": {"on_each_member's_sign": {"agree": 2, "disagree": 0}, "on_each_pair's_order": {"agree": 1, "disagree": 0}, "mean_difference": -0.08, "mean_absolute_difference_as_percent_of_the_mean_size": 14.7, "mean_absolute_difference_in_changes_between_members_as_percent_of_their_mean_size": 12.8}}}, {"quantity": "the whole precursor's adsorption energy on the layer with one molecule missing, in eV", "methods_and_checks": ["Plane-wave PAW DFT on slabs in the DFT code. Learned potentials proposed the structures, r²SCAN+rVV10 converged them, and any other method is a single point on those. Energies have no zero-point terms. Each member has the fastest of its searched reactions, by transition-state theory at 250 °C and 10 Pa, so the sort can change along the series. A product can fall back until its by-product leaves, or until a further step uses it up, which is assumed to take a second. An H atom that splits off an arriving molecule on a metal is assumed not to return. The layer is one packing in a small periodic cell, on an ideal slab, and a missing molecule repeats in every cell. A real layer has a range of gaps, and boundaries and dirt, and can spread aside to make room. A co-reactant can also change it, as by hydrolysing a silane's remaining ligands. So these numbers don't say whether a real film grows. No barrier in a layer has been checked against a measurement. Forty cases on layers were searched again, from another seed and with twice the effort. In r²SCAN+rVV10, 76 bound states moved by 0.06 eV on average (5% of the binding), and three were lower by 0.2 to 0.9 eV. 126 reactions' tops moved by 0.15 eV (13% of their mean distance from the gas's level): 12 were lower by 0.2 to 1.3 eV, and 14 higher by 0.2 to 1.0. So the fastest rate at 250 °C moved over a hundredfold on 17 of 75 faces. Both searches share their potentials and their rules for sites, and can miss the same path. These are calculated steps on ideal slabs, and no forecast of whether or where a film grows, even where the methods agree. A rule that we built on such steps called 22 of 50 published cases of selective deposition rightly (44%), where always saying “no selectivity” gets 25."], "members": [{"member": "amorphous HfO₂ with 6.7 OH per nm²", "r²SCAN+rVV10": -0.97, "rev-vdW-DF2": -0.82, "optB88-vdW": -1.25, "HSE06-D3(BJ)": -1.05, "ωB97M-V": -1.11}, {"member": "amorphous SiO₂ with 4.1 OH per nm²", "r²SCAN+rVV10": -1.01, "rev-vdW-DF2": -0.92, "optB88-vdW": -1.36, "HSE06-D3(BJ)": -1.14, "ωB97M-V": -1.12}, {"member": "bare W(110)", "r²SCAN+rVV10": -2.85, "rev-vdW-DF2": -2.35, "optB88-vdW": -2.5}], "agreement": {"margin": 0.1, "all methods": {"on_each_member's_sign": {"agree": 3, "disagree": 0}, "on_each_pair's_order": {"agree": 2, "disagree": 0, "too_close_to_tell": 1}}, "rev-vdW-DF2 against r²SCAN+rVV10": {"on_each_member's_sign": {"agree": 3, "disagree": 0}, "on_each_pair's_order": {"agree": 2, "disagree": 0, "too_close_to_tell": 1}, "mean_difference": 0.247, "mean_absolute_difference_as_percent_of_the_mean_size": 15.3, "mean_absolute_difference_in_changes_between_members_as_percent_of_their_mean_size": 21.8}, "optB88-vdW against r²SCAN+rVV10": {"on_each_member's_sign": {"agree": 3, "disagree": 0}, "on_each_pair's_order": {"agree": 2, "disagree": 0, "too_close_to_tell": 1}, "mean_difference": -0.0933, "mean_absolute_difference_as_percent_of_the_mean_size": 20.3, "mean_absolute_difference_in_changes_between_members_as_percent_of_their_mean_size": 37.2}, "HSE06-D3(BJ) against r²SCAN+rVV10": {"on_each_member's_sign": {"agree": 2, "disagree": 0}, "on_each_pair's_order": {"agree": 0, "disagree": 0, "too_close_to_tell": 1}, "mean_difference": -0.105, "mean_absolute_difference_as_percent_of_the_mean_size": 10.6, "mean_absolute_difference_in_changes_between_members_as_percent_of_their_mean_size": null}, "ωB97M-V against r²SCAN+rVV10": {"on_each_member's_sign": {"agree": 2, "disagree": 0}, "on_each_pair's_order": {"agree": 0, "disagree": 0, "too_close_to_tell": 1}, "mean_difference": -0.125, "mean_absolute_difference_as_percent_of_the_mean_size": 12.6, "mean_absolute_difference_in_changes_between_members_as_percent_of_their_mean_size": null}}}, {"quantity": "the energy of the fastest reaction's top on the layer with one molecule missing, from the reactants, in eV", "methods_and_checks": ["Plane-wave PAW DFT on slabs in the DFT code. Learned potentials proposed the structures, r²SCAN+rVV10 converged them, and any other method is a single point on those. Energies have no zero-point terms. Each member has the fastest of its searched reactions, by transition-state theory at 250 °C and 10 Pa, so the sort can change along the series. A product can fall back until its by-product leaves, or until a further step uses it up, which is assumed to take a second. An H atom that splits off an arriving molecule on a metal is assumed not to return. The layer is one packing in a small periodic cell, on an ideal slab, and a missing molecule repeats in every cell. A real layer has a range of gaps, and boundaries and dirt, and can spread aside to make room. A co-reactant can also change it, as by hydrolysing a silane's remaining ligands. So these numbers don't say whether a real film grows. No barrier in a layer has been checked against a measurement. Forty cases on layers were searched again, from another seed and with twice the effort. In r²SCAN+rVV10, 76 bound states moved by 0.06 eV on average (5% of the binding), and three were lower by 0.2 to 0.9 eV. 126 reactions' tops moved by 0.15 eV (13% of their mean distance from the gas's level): 12 were lower by 0.2 to 1.3 eV, and 14 higher by 0.2 to 1.0. So the fastest rate at 250 °C moved over a hundredfold on 17 of 75 faces. Both searches share their potentials and their rules for sites, and can miss the same path. These are calculated steps on ideal slabs, and no forecast of whether or where a film grows, even where the methods agree. A rule that we built on such steps called 22 of 50 published cases of selective deposition rightly (44%), where always saying “no selectivity” gets 25."], "members": [{"member": "amorphous HfO₂ with 6.7 OH per nm²", "note": "O–H* + Hf(NMe₂)₄ → O–Hf(NMe₂)₃* + HNMe₂. Somewhere on its path other bonds changed too, or an inhibitor was pushed up.", "r²SCAN+rVV10": -0.01, "rev-vdW-DF2": 0.13, "optB88-vdW": -0.37, "HSE06-D3(BJ)": 0.06, "ωB97M-V": -0.09}, {"member": "amorphous SiO₂ with 4.1 OH per nm²", "note": "O–H* + Hf(NMe₂)₄ → O–Hf(NMe₂)₃* + HNMe₂.", "r²SCAN+rVV10": -0.85, "rev-vdW-DF2": -0.65, "optB88-vdW": -1.17, "HSE06-D3(BJ)": -0.83, "ωB97M-V": -0.99}, {"member": "bare W(110)", "note": "Hf(NMe₂)₄ → C₈H₂₃HfN₄* + H*, by C–H scission.", "r²SCAN+rVV10": -2.53, "rev-vdW-DF2": -2.0, "optB88-vdW": -2.04}], "agreement": {"margin": 0.1, "all methods": {"on_each_member's_sign": {"agree": 2, "disagree": 1}, "on_each_pair's_order": {"agree": 3, "disagree": 0}}, "rev-vdW-DF2 against r²SCAN+rVV10": {"on_each_member's_sign": {"agree": 2, "disagree": 0, "too_close_to_tell": 1}, "on_each_pair's_order": {"agree": 3, "disagree": 0}, "mean_difference": 0.29, "mean_absolute_difference_as_percent_of_the_mean_size": 25.7, "mean_absolute_difference_in_changes_between_members_as_percent_of_their_mean_size": 15.5}, "optB88-vdW against r²SCAN+rVV10": {"on_each_member's_sign": {"agree": 2, "disagree": 0, "too_close_to_tell": 1}, "on_each_pair's_order": {"agree": 3, "disagree": 0}, "mean_difference": -0.0633, "mean_absolute_difference_as_percent_of_the_mean_size": 34.5, "mean_absolute_difference_in_changes_between_members_as_percent_of_their_mean_size": 33.7}, "HSE06-D3(BJ) against r²SCAN+rVV10": {"on_each_member's_sign": {"agree": 1, "disagree": 0, "too_close_to_tell": 1}, "on_each_pair's_order": {"agree": 1, "disagree": 0}, "mean_difference": 0.045, "mean_absolute_difference_as_percent_of_the_mean_size": 10.5, "mean_absolute_difference_in_changes_between_members_as_percent_of_their_mean_size": 6.0}, "ωB97M-V against r²SCAN+rVV10": {"on_each_member's_sign": {"agree": 1, "disagree": 0, "too_close_to_tell": 1}, "on_each_pair's_order": {"agree": 1, "disagree": 0}, "mean_difference": -0.11, "mean_absolute_difference_as_percent_of_the_mean_size": 25.6, "mean_absolute_difference_in_changes_between_members_as_percent_of_their_mean_size": 7.1}}}]}